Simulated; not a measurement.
{"material": "Pnnm In₄Se₃(010) on I4/mcm CsN₃(110)", "family": "junctions of semiconductors and insulators", "design": {"substrate": "CsN3", "film": "In4Se3", "fit": 1}, "method": "One abrupt interface between two stoichiometric slabs in vacuum, at 0 K, with the film strained to the substrate. Indices are on the axes of each space group's standard setting. Each crystal was relaxed beforehand in r²SCAN+rVV10 in VASP. The learned potential PET-MAD ranked its faces and endings, and with D3 chose the arrangement, and but for magnetic metals and some other magnets set the film's thinning and inner displacements and each slab's far face, which DFT holds as they are. r²SCAN+rVV10 in our DFT code (PAW, 480 eV, dipole correction) relaxed up to 6 Å on each side of the interface, and the same atoms of each slab alone, for up to three pairs of endings. The values are those of the pair with the highest work of separation less the cost of its two cuts, which is the potential's less what the bare slabs gain in DFT. Band edges are those of the unstrained bulk crystals in HSE06, plus any spin–orbit shift from r²SCAN in VASP, lined up by the atoms' potentials in each slab's middle, and followed to the interface along any field there.", "check_against_measurements": {"summary": "The valence offsets were compared with published measurements on 103 pairs, whatever face was measured, and the conduction offsets on 40, many of them derived from measured gaps. They were 0.91 and 0.93 eV off (root mean square). Half of the valence offsets were within 0.38 eV, but 19 missed by over 1 eV, and the worst by 3.9 eV. Sorted afterwards, those with a face that is said to be made neutral by a partly filled plane, or with a warning of a field, did no better than predicting no change, and those with a gap of over 6 eV were about 1.2 eV off. The work and the dipole are unchecked. About a fifth of the library was added after this comparison: most of its magnets, ordered alloys and semimetals, every crystal of over 24 atoms, and those with Pr, Nd or a noble gas.", "properties": {"valence offset": {"bar": "missed, with a mean error in a change of 0.92 eV, against a bar of 0.35 and 1.76 for predicting no change", "least_change_taken_as_resolved": "0.95 eV"}, "conduction offset": {"bar": "missed, with a mean error in a change of 0.70 eV, against a bar of 0.35 and 1.42 for predicting no change", "least_change_taken_as_resolved": "0.95 eV"}}}, "known_limit": "Our DFT code often warns that a k-mesh, which is shifted off Γ, lacks the crystal's symmetry. For 107 bulk crystals with that warning, the HSE06 gaps were within 0.1 eV of VASP's. Its effect on the slabs is untested.", "warnings": ["Only those faces of In₄Se₃ that have small cells were tried, so it may have one of lower energy.", "Nothing tests how far the two crystals would react in time, or whether this interface could be grown. Other faces, endings or oxygen contents can give very different values."], "caution": "Some of these results are doubtful; see the notes after them.", "substrate": {"formula": "CsN3", "space_group": "I4/mcm", "lattice_lengths_A": [6.496, 6.496, 7.977], "face": "(110)", "cells_in_the_ending": 1, "outer_planes_before_relaxing": "Cs, N at 1.1 Å, N₄ at 2.3 Å (the cut goes through a plane of Cs₂, and leaves it partly filled, with Cs)", "on_the_relaxed_bare_face": "each element's outermost atom lies at a depth of 0.0 Å for Cs and 0.7 Å for N", "hse06_gap_eV": 5.4, "r2scan_rvv10_gap_without_spin_orbit_coupling_eV": 4.51, "spin_orbit_coupling_included": true, "bare_ionisation_energy_eV": 4.05, "bare_electron_affinity_eV": -1.35}, "film": {"formula": "In4Se3", "space_group": "Pnnm", "lattice_lengths_A": [12.372, 15.444, 4.085], "face": "(010)", "cells_in_the_ending": 1, "outer_planes_before_relaxing": "InSe, In at 1.7 Å, Se at 2.6 Å", "on_the_relaxed_bare_face": "each element's outermost atom lies at a depth of 0.0 Å for Se and 0.4 Å for In", "note": "The lattice lengths are the unstrained crystal's, and the bare levels the strained film's.", "hse06_gap_eV": 0.62, "r2scan_rvv10_gap_without_spin_orbit_coupling_eV": 0.45, "spin_orbit_coupling_included": true, "bare_ionisation_energy_eV": 4.82, "bare_electron_affinity_eV": 4.19}, "fit": "3 cells of In₄Se₃(010) on 4 of CsN₃(110), with [001] along [1-1-1], in 146.6 Å² and 254 atoms; the film is strained by −0.1% and −3.3% in the plane and +2.0% along its normal", "values": {"valence_offset_eV": -0.14, "conduction_offset_eV": -4.92, "work_of_separation_J_per_m2": 0.09, "shortest_distance_across_A": 3.66, "interface_dipole_eV": 0.62, "alignment": "between types I and II, as the two valence edges are nearly level"}, "standard_errors": {"valence_offset_eV": 0.2, "conduction_offset_eV": 0.2, "interface_dipole_eV": 0.2}, "definitions": {"valence_offset_eV": "The film's valence edge less the substrate's.", "conduction_offset_eV": "The film's conduction edge less the substrate's.", "work_of_separation_J_per_m2": "The energy to part the interface into two relaxed slabs, with the film still strained.", "shortest_distance_across_A": "The shortest distance between an atom of the substrate and one of the film.", "interface_dipole_eV": "How far joining raises the film's levels against the substrate's, from where a common vacuum level puts them.", "standard_errors": "Rough allowances for tied endings, a field in a slab, charge in r²SCAN's bands or a semimetal's gap on the k-mesh. They aren't statistical, and leave out the method's own error."}, "search": ["the learned potential PET-MAD, with D3's dispersion, relaxed 32 placings, and has a work of separation of 0.09 J/m² for this one", "CsN₃ ends, before relaxing and in one cell of its face, in Cs, N at 1.1 Å, N₄ at 2.3 Å (the cut goes through a plane of Cs₂, and leaves it partly filled, with Cs)", "In₄Se₃ ends, before relaxing and in one cell of its face, in InSe, In at 1.7 Å, Se at 2.6 Å"], "other_endings": [], "bonding": "shortest distance across 3.66 Å (Se–Cs, the film's atom first); contacts within 1.17 times their covalent radii and 0.7 Å of both atoms' shortest: Se–Cs 2.0 per nm² at 3.66–4.18 Å, In–Cs 1.4 per nm² at 4.22–4.51 Å", "structure": {"cell_A": [[-12.167, 0.0, 0.0], [-4.376, -12.047, 0.0], [0.0, 0.0, 60.48]], "symbols": "Cs N N N N N N Cs Cs N N N N N N Cs Cs N N N N N N Cs Cs N N N N N N Cs Cs N N N N N N Cs Cs N N N N N N Cs Cs N N N N N N Cs Cs N N N N N N Cs Cs N N N N N N Cs Cs N N N N N N Cs Cs N N N N N N Cs Cs N N N N N N Cs Cs N N N N N N Cs Cs N N N N N N Cs Cs N N N N N N Cs Cs N N N N N N Cs In Se In Se In In Se Se In In Se In Se In In Se In Se In In Se Se In In Se In Se In In Se In Se In In Se Se In In Se In Se In In Se In Se In In Se Se In In Se In Se In In Se In Se In In Se Se In In Se In Se In In Se In Se In In Se Se In In Se In Se In In Se In Se In In Se Se In In Se In Se In In Se In Se In In Se Se In In Se In Se In In Se In Se In In Se Se In In Se In Se In", "substrate_atoms": 128, "positions_from_the_learned_potential_A": [[-10.0, -4.54, 6.74], [-10.45, -1.54, 7.53], [-10.45, -1.53, 8.71], [-6.96, -4.51, 8.87], [-7.95, -3.88, 8.86], [-5.96, -5.14, 8.87], [-10.44, -1.51, 9.88], [-7.4, -1.5, 11.03], [-10.01, -4.51, 11.21], [-6.96, -4.52, 12.26], [-6.96, -4.52, 13.44], [-10.43, -1.51, 13.44], [-11.33, -0.73, 13.44], [-9.54, -2.28, 13.44], [-6.96, -4.52, 14.63], [-10.01, -4.52, 15.74], [-7.39, -1.51, 15.74], [-10.43, -1.51, 16.85], [-10.43, -1.51, 18.04], [-6.96, -4.52, 18.04], [-7.86, -3.74, 18.04], [-6.07, -5.29, 18.04], [-10.43, -1.51, 19.22], [-7.39, -1.52, 20.31], [-10.01, -4.48, 20.52], [-6.98, -4.53, 21.68], [-7.0, -4.53, 22.86], [-10.39, -1.49, 22.62], [-11.41, -0.91, 22.59], [-9.37, -2.07, 22.66], [-7.01, -4.53, 24.03], [-7.36, -1.54, 24.93], [-3.91, -4.54, 6.74], [-4.37, -1.54, 7.53], [-4.37, -1.53, 8.71], [-13.04, -4.51, 8.87], [-1.87, -3.88, 8.86], [-12.05, -5.14, 8.87], [-4.36, -1.51, 9.88], [-1.32, -1.5, 11.03], [-3.93, -4.51, 11.21], [-13.05, -4.52, 12.26], [-13.05, -4.52, 13.44], [-4.35, -1.51, 13.44], [-5.24, -0.73, 13.44], [-3.46, -2.28, 13.44], [-13.05, -4.52, 14.63], [-3.92, -4.52, 15.74], [-1.31, -1.51, 15.74], [-4.35, -1.51, 16.85], [-4.35, -1.51, 18.04], [-13.05, -4.52, 18.04], [-1.77, -3.74, 18.04], [-12.15, -5.29, 18.04], [-4.35, -1.51, 19.22], [-1.3, -1.52, 20.29], [-3.93, -4.53, 20.58], [-13.05, -4.53, 21.64], [-13.02, -4.51, 22.82], [-4.33, -1.51, 22.64], [-5.37, -0.96, 22.64], [-3.29, -2.06, 22.63], [-13.0, -4.49, 23.99], [-1.24, -1.46, 24.81], [-9.14, -10.57, 6.74], [-9.6, -7.56, 7.53], [-9.6, -7.55, 8.71], [-6.1, -10.53, 8.87], [-7.1, -9.91, 8.86], [-5.11, -11.16, 8.87], [-9.59, -7.54, 9.88], [-6.55, -7.52, 11.03], [-9.15, -10.54, 11.21], [-6.11, -10.54, 12.26], [-6.11, -10.54, 13.44], [-9.58, -7.53, 13.44], [-10.47, -6.75, 13.44], [-8.68, -8.31, 13.44], [-6.11, -10.54, 14.63], [-9.15, -10.54, 15.74], [-6.54, -7.53, 15.74], [-9.58, -7.53, 16.85], [-9.58, -7.53, 18.04], [-6.11, -10.54, 18.04], [-7.0, -9.76, 18.04], [-5.22, -11.32, 18.04], [-9.58, -7.53, 19.22], [-6.55, -7.52, 20.29], [-9.16, -10.58, 20.47], [-6.12, -10.55, 21.46], [-6.15, -10.57, 22.64], [-9.56, -7.55, 22.51], [-10.52, -6.88, 22.5], [-8.6, -8.23, 22.52], [-6.18, -10.6, 23.81], [-6.68, -7.63, 24.81], [-15.23, -10.57, 6.74], [-3.52, -7.56, 7.53], [-3.51, -7.55, 8.71], [-12.19, -10.53, 8.87], [-13.18, -9.91, 8.86], [-11.19, -11.16, 8.87], [-3.51, -7.54, 9.88], [-12.63, -7.52, 11.03], [-15.24, -10.54, 11.21], [-12.19, -10.54, 12.26], [-12.19, -10.54, 13.44], [-3.5, -7.53, 13.44], [-4.39, -6.75, 13.44], [-14.77, -8.31, 13.44], [-12.19, -10.54, 14.63], [-15.24, -10.54, 15.74], [-12.62, -7.53, 15.74], [-3.5, -7.53, 16.85], [-3.5, -7.53, 18.04], [-12.19, -10.54, 18.04], [-13.09, -9.76, 18.04], [-11.3, -11.32, 18.04], [-3.5, -7.53, 19.22], [-12.63, -7.51, 20.27], [-15.24, -10.53, 20.49], [-12.19, -10.54, 21.46], [-12.25, -10.64, 22.63], [-3.54, -7.55, 22.59], [-4.57, -6.99, 22.63], [-14.67, -8.12, 22.55], [-12.31, -10.74, 23.8], [-12.51, -7.67, 24.64], [-11.36, -9.8, 53.4], [-6.99, -0.62, 53.74], [-9.02, -0.86, 52.1], [-13.38, -10.35, 51.07], [-9.05, -2.21, 49.66], [-11.36, -10.4, 49.24], [-9.23, -6.86, 49.12], [-7.02, -0.86, 48.4], [-9.16, -4.48, 48.06], [-7.2, -8.05, 47.79], [-7.12, -4.27, 46.3], [-9.05, -1.25, 45.96], [-13.36, -10.37, 45.9], [-7.18, -6.79, 45.33], [-11.33, -10.25, 44.21], [-9.21, -6.67, 43.64], [-9.14, -3.75, 43.58], [-7.01, -0.72, 43.24], [-11.31, -8.82, 41.84], [-9.04, -0.57, 41.48], [-7.09, -4.16, 41.17], [-13.34, -10.18, 40.5], [-7.17, -6.59, 40.19], [-9.12, -2.79, 39.82], [-9.2, -6.74, 38.43], [-11.33, -9.77, 38.08], [-7.02, -0.64, 38.02], [-9.14, -4.22, 37.45], [-9.04, -0.77, 36.33], [-7.11, -4.34, 35.77], [-7.18, -7.26, 35.7], [-13.36, -10.29, 35.36], [-9.06, -1.99, 33.86], [-11.34, -10.51, 33.61], [-9.21, -6.87, 33.26], [-7.04, -0.82, 32.5], [-9.18, -4.36, 32.43], [-7.19, -8.23, 32.01], [-7.15, -4.32, 30.55], [-7.16, -6.9, 29.58], [-9.17, -6.65, 27.88], [-9.13, -3.8, 28.31], [-15.42, -9.8, 53.4], [-11.05, -0.62, 53.74], [-0.91, -0.86, 52.1], [-5.27, -10.35, 51.07], [-0.94, -2.21, 49.66], [-15.41, -10.4, 49.24], [-13.28, -6.86, 49.12], [-11.08, -0.86, 48.4], [-13.21, -4.48, 48.06], [-11.25, -8.05, 47.79], [-11.18, -4.27, 46.3], [-0.94, -1.25, 45.96], [-5.24, -10.37, 45.9], [-11.23, -6.79, 45.33], [-15.39, -10.25, 44.21], [-13.26, -6.67, 43.64], [-13.2, -3.75, 43.58], [-11.07, -0.72, 43.24], [-15.36, -8.82, 41.84], [-0.92, -0.57, 41.48], [-11.15, -4.16, 41.17], [-5.23, -10.18, 40.5], [-11.22, -6.59, 40.19], [-13.17, -2.79, 39.82], [-13.25, -6.74, 38.43], [-15.38, -9.77, 38.08], [-11.07, -0.64, 38.02], [-13.2, -4.22, 37.45], [-0.93, -0.77, 36.33], [-11.17, -4.34, 35.77], [-11.24, -7.26, 35.7], [-5.25, -10.29, 35.36], [-0.95, -1.99, 33.86], [-15.4, -10.51, 33.61], [-13.26, -6.87, 33.23], [-11.09, -0.82, 32.5], [-13.21, -4.35, 32.4], [-11.23, -8.23, 32.01], [-11.17, -4.29, 30.52], [-11.17, -6.88, 29.59], [-13.23, -6.6, 27.99], [-13.22, -3.77, 28.36], [-7.31, -9.8, 53.4], [-2.94, -0.62, 53.74], [-4.97, -0.86, 52.1], [-9.32, -10.35, 51.07], [-5.0, -2.21, 49.66], [-7.3, -10.4, 49.24], [-5.17, -6.86, 49.12], [-2.97, -0.86, 48.4], [-5.1, -4.48, 48.06], [-3.14, -8.05, 47.79], [-3.06, -4.27, 46.3], [-4.99, -1.25, 45.96], [-9.3, -10.37, 45.9], [-3.12, -6.79, 45.33], [-7.28, -10.25, 44.21], [-5.15, -6.67, 43.64], [-5.08, -3.75, 43.58], [-2.96, -0.72, 43.24], [-7.25, -8.82, 41.84], [-4.98, -0.57, 41.48], [-3.04, -4.16, 41.17], [-9.28, -10.18, 40.5], [-3.11, -6.59, 40.19], [-5.06, -2.79, 39.82], [-5.14, -6.74, 38.43], [-7.27, -9.77, 38.08], [-2.96, -0.64, 38.02], [-5.09, -4.22, 37.45], [-4.99, -0.77, 36.33], [-3.06, -4.34, 35.77], [-3.12, -7.26, 35.7], [-9.31, -10.29, 35.36], [-5.01, -1.99, 33.86], [-7.29, -10.5, 33.6], [-5.16, -6.87, 33.25], [-2.98, -0.82, 32.51], [-5.12, -4.36, 32.42], [-3.13, -8.24, 32.02], [-3.09, -4.27, 30.54], [-3.11, -6.87, 29.62], [-5.12, -6.58, 27.95], [-5.17, -3.73, 28.37]], "relaxed_positions_A": [[-10.0, -4.54, 6.74], [-10.45, -1.54, 7.53], [-10.45, -1.53, 8.71], [-6.96, -4.51, 8.87], [-7.95, -3.88, 8.86], [-5.96, -5.14, 8.87], [-10.44, -1.51, 9.88], [-7.4, -1.5, 11.03], [-10.01, -4.51, 11.21], [-6.96, -4.52, 12.26], [-6.96, -4.52, 13.44], [-10.43, -1.51, 13.44], [-11.33, -0.73, 13.44], [-9.54, -2.28, 13.44], [-6.96, -4.52, 14.63], [-10.01, -4.52, 15.74], [-7.39, -1.51, 15.74], [-10.43, -1.51, 16.85], [-10.43, -1.51, 18.04], [-6.96, -4.52, 18.04], [-7.86, -3.74, 18.04], [-6.07, -5.29, 18.04], [-10.43, -1.51, 19.22], [-7.38, -1.52, 20.25], [-10.01, -4.48, 20.49], [-6.98, -4.53, 21.78], [-6.98, -4.53, 22.96], [-10.39, -1.49, 22.59], [-11.4, -0.88, 22.55], [-9.39, -2.1, 22.63], [-6.98, -4.52, 24.14], [-7.35, -1.5, 24.73], [-3.91, -4.54, 6.74], [-4.37, -1.54, 7.53], [-4.37, -1.53, 8.71], [-13.04, -4.51, 8.87], [-1.87, -3.88, 8.86], [-12.05, -5.14, 8.87], [-4.36, -1.51, 9.88], [-1.32, -1.5, 11.03], [-3.93, -4.51, 11.21], [-13.05, -4.52, 12.26], [-13.05, -4.52, 13.44], [-4.35, -1.51, 13.44], [-5.24, -0.73, 13.44], [-3.46, -2.28, 13.44], [-13.05, -4.52, 14.63], [-3.92, -4.52, 15.74], [-1.31, -1.51, 15.74], [-4.35, -1.51, 16.85], [-4.35, -1.51, 18.04], [-13.05, -4.52, 18.04], [-1.77, -3.74, 18.04], [-12.15, -5.29, 18.04], [-4.35, -1.51, 19.22], [-1.3, -1.52, 20.25], [-3.92, -4.53, 20.56], [-13.04, -4.52, 21.83], [-13.01, -4.51, 23.01], [-4.35, -1.5, 22.6], [-5.36, -0.9, 22.59], [-3.33, -2.09, 22.62], [-12.97, -4.5, 24.19], [-1.26, -1.42, 24.64], [-9.14, -10.57, 6.74], [-9.6, -7.56, 7.53], [-9.6, -7.55, 8.71], [-6.1, -10.53, 8.87], [-7.1, -9.91, 8.86], [-5.11, -11.16, 8.87], [-9.59, -7.54, 9.88], [-6.55, -7.52, 11.03], [-9.15, -10.54, 11.21], [-6.11, -10.54, 12.26], [-6.11, -10.54, 13.44], [-9.58, -7.53, 13.44], [-10.47, -6.75, 13.44], [-8.68, -8.31, 13.44], [-6.11, -10.54, 14.63], [-9.15, -10.54, 15.74], [-6.54, -7.53, 15.74], [-9.58, -7.53, 16.85], [-9.58, -7.53, 18.04], [-6.11, -10.54, 18.04], [-7.0, -9.76, 18.04], [-5.22, -11.32, 18.04], [-9.58, -7.53, 19.22], [-6.55, -7.52, 20.24], [-9.16, -10.57, 20.43], [-6.12, -10.55, 21.52], [-6.14, -10.56, 22.69], [-9.56, -7.55, 22.51], [-10.5, -6.83, 22.5], [-8.62, -8.26, 22.52], [-6.17, -10.56, 23.87], [-6.67, -7.61, 24.67], [-15.23, -10.57, 6.74], [-3.52, -7.56, 7.53], [-3.51, -7.55, 8.71], [-12.19, -10.53, 8.87], [-13.18, -9.91, 8.86], [-11.19, -11.16, 8.87], [-3.51, -7.54, 9.88], [-12.63, -7.52, 11.03], [-15.24, -10.54, 11.21], [-12.19, -10.54, 12.26], [-12.19, -10.54, 13.44], [-3.5, -7.53, 13.44], [-4.39, -6.75, 13.44], [-14.77, -8.31, 13.44], [-12.19, -10.54, 14.63], [-15.24, -10.54, 15.74], [-12.62, -7.53, 15.74], [-3.5, -7.53, 16.85], [-3.5, -7.53, 18.04], [-12.19, -10.54, 18.04], [-13.09, -9.76, 18.04], [-11.3, -11.32, 18.04], [-3.5, -7.53, 19.22], [-12.62, -7.51, 20.23], [-15.24, -10.54, 20.45], [-12.19, -10.53, 21.53], [-12.25, -10.61, 22.7], [-3.55, -7.54, 22.58], [-4.56, -6.95, 22.62], [-14.7, -8.14, 22.53], [-12.31, -10.69, 23.88], [-12.54, -7.65, 24.51], [-11.36, -9.82, 53.38], [-6.99, -0.64, 53.72], [-9.02, -0.88, 52.08], [-13.37, -10.36, 51.06], [-9.05, -2.22, 49.65], [-11.35, -10.42, 49.23], [-9.22, -6.87, 49.11], [-7.02, -0.88, 48.38], [-9.15, -4.5, 48.04], [-7.19, -8.07, 47.77], [-7.11, -4.29, 46.28], [-9.04, -1.26, 45.95], [-13.35, -10.39, 45.88], [-7.17, -6.81, 45.31], [-11.32, -10.26, 44.19], [-9.2, -6.68, 43.62], [-9.13, -3.77, 43.56], [-7.01, -0.74, 43.23], [-11.3, -8.83, 41.82], [-9.03, -0.58, 41.46], [-7.09, -4.17, 41.15], [-13.33, -10.2, 40.48], [-7.16, -6.6, 40.17], [-9.11, -2.81, 39.81], [-9.19, -6.76, 38.41], [-11.32, -9.78, 38.07], [-7.01, -0.65, 38.0], [-9.14, -4.24, 37.44], [-9.04, -0.78, 36.32], [-7.11, -4.36, 35.75], [-7.17, -7.28, 35.69], [-13.36, -10.31, 35.35], [-9.06, -2.0, 33.83], [-11.33, -10.5, 33.6], [-9.21, -6.82, 33.24], [-7.03, -0.8, 32.49], [-9.17, -4.33, 32.34], [-7.19, -8.21, 32.01], [-7.14, -4.29, 30.5], [-7.15, -6.88, 29.58], [-9.17, -6.73, 27.9], [-9.18, -3.89, 28.09], [-15.41, -9.82, 53.38], [-11.04, -0.64, 53.72], [-0.91, -0.88, 52.08], [-5.26, -10.36, 51.06], [-0.94, -2.22, 49.65], [-15.41, -10.42, 49.23], [-13.28, -6.87, 49.11], [-11.07, -0.88, 48.38], [-13.21, -4.5, 48.04], [-11.25, -8.07, 47.77], [-11.17, -4.29, 46.28], [-0.93, -1.26, 45.95], [-5.24, -10.39, 45.88], [-11.23, -6.81, 45.31], [-15.38, -10.26, 44.19], [-13.26, -6.68, 43.62], [-13.19, -3.77, 43.56], [-11.06, -0.74, 43.23], [-15.36, -8.83, 41.82], [-0.92, -0.58, 41.46], [-11.14, -4.17, 41.15], [-5.22, -10.2, 40.48], [-11.22, -6.6, 40.17], [-13.17, -2.81, 39.81], [-13.25, -6.76, 38.41], [-15.38, -9.78, 38.07], [-11.07, -0.65, 38.0], [-13.19, -4.24, 37.44], [-0.93, -0.78, 36.32], [-11.16, -4.36, 35.75], [-11.23, -7.28, 35.69], [-5.25, -10.31, 35.35], [-0.95, -2.0, 33.83], [-15.39, -10.5, 33.61], [-13.26, -6.82, 33.23], [-11.09, -0.8, 32.49], [-13.22, -4.33, 32.32], [-11.23, -8.22, 32.02], [-11.18, -4.3, 30.49], [-11.17, -6.89, 29.6], [-13.24, -6.74, 27.98], [-13.22, -3.92, 28.04], [-7.3, -9.82, 53.38], [-2.93, -0.64, 53.72], [-4.96, -0.88, 52.08], [-9.32, -10.36, 51.06], [-4.99, -2.22, 49.65], [-7.29, -10.42, 49.23], [-5.16, -6.87, 49.11], [-2.96, -0.88, 48.38], [-5.09, -4.5, 48.04], [-3.13, -8.07, 47.77], [-3.06, -4.29, 46.28], [-4.99, -1.26, 45.95], [-9.29, -10.39, 45.88], [-3.11, -6.81, 45.31], [-7.27, -10.26, 44.19], [-5.14, -6.68, 43.62], [-5.08, -3.77, 43.56], [-2.95, -0.74, 43.23], [-7.24, -8.83, 41.82], [-4.97, -0.58, 41.46], [-3.03, -4.17, 41.15], [-9.28, -10.2, 40.48], [-3.11, -6.6, 40.17], [-5.06, -2.81, 39.81], [-5.14, -6.76, 38.41], [-7.27, -9.78, 38.07], [-2.96, -0.65, 38.0], [-5.08, -4.24, 37.44], [-4.98, -0.78, 36.32], [-3.05, -4.36, 35.75], [-3.12, -7.28, 35.69], [-9.3, -10.31, 35.35], [-5.01, -2.0, 33.83], [-7.28, -10.5, 33.6], [-5.16, -6.82, 33.24], [-2.98, -0.79, 32.5], [-5.11, -4.33, 32.33], [-3.14, -8.21, 32.03], [-3.08, -4.28, 30.5], [-3.11, -6.87, 29.62], [-5.11, -6.68, 27.95], [-5.16, -3.85, 28.13]], "largest_force_eV_per_A": 0.046}, "notes_on_the_results": {"warnings": ["CsN₃'s bare levels, and so the dipole, are those of its partly filled plane, and may be far from a real surface's. So may the line-up, where the crystals hardly bond.", "In r²SCAN's narrower gaps the two crystals' bands overlap, so charge that passes between them may make the offsets too small."]}, "run_times": ["structure search with the learned potential PET-MAD and D3 (254 atoms): 872 s on 16 vCPUs (AMD EPYC).", "r²SCAN+rVV10 potentials and edges of a bulk crystal in our DFT code, 2 runs (8 to 28 atoms): 6 to 11 s each on 16 vCPUs (AMD EPYC).", "HSE06 band edges of a bulk crystal in our DFT code (8 atoms): 7 s on 16 vCPUs (AMD EPYC).", "HSE06 band edges of a bulk crystal in our DFT code (28 atoms): 13 s on 60 vCPUs (AMD EPYC).", "r²SCAN+rVV10 relaxation of a slab in our DFT code (254 atoms): 634 s on 60 vCPUs (AMD EPYC).", "r²SCAN+rVV10 single point of a slab in our DFT code, 3 runs (126 to 254 atoms): 59 to 897 s each on 16 vCPUs (Intel Xeon).", "r²SCAN+rVV10 relaxation of a slab in our DFT code, 2 runs (126 to 128 atoms): 146 to 572 s each on 16 vCPUs (Intel Xeon).", "r²SCAN+rVV10 relaxation of a slab in our DFT code, with no result as it stopped with an error, 2 runs: 1,255 to 1,317 s each on 16 vCPUs (Intel Xeon)."]}